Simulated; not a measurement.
{"series": "Adsorption of AlMe2(OiPr) on α-Al₂O₃(0001)", "what_changes": "how the surface is ended", "about": "These values are gathered from the members' own records, and the series may have further members that aren't given here. A pair of members is compared in the methods that have both. The methods disagree on it if two put it in opposite orders, each by more than any stated margin, and it's otherwise too close to tell if one is within that margin. Signs are counted likewise. A percentage is null where the mean size is within the margin. Agreement between methods doesn't show that they're right.", "quantities": [{"quantity": "adsorption energy, in eV", "methods_and_checks": ["Plane-wave PAW DFT, with one adsorbate in a periodic slab's cell. A learned potential proposed the poses, r²SCAN+rVV10 relaxed the best, and the other functionals took its lowest structure, which they relaxed again on metals and left as it was elsewhere, so another form may be lower in them. Each value is for the lowest structure found in which the adsorbate stays whole, counted from the clean slab and the free adsorbate, and is negative for binding. A member that reacted in every start, or in effect in its lowest structure, is missing. Reactions weren't searched for and no barrier was calculated, so a member with no remark on a lower product may be only metastable too. Members can also differ in their cell, as each one's coverage shows, and unlike surfaces in their slab's thickness and in how fully they're ended."], "members": [{"member": "bare α-Al₂O₃(0001)", "note": "0.7 per nm²; O bonded to the surface's Al at 1.85 Å; counted from the monomer, though its vapour can be largely dimers; the search also met a lower product of a reaction, at -5.14 eV in r²SCAN+rVV10; its class is unchecked against measurements", "r²SCAN+rVV10": -5.09, "rev-vdW-DF2": -4.58, "RPBE-D3": -4.45, "HSE06-D3": -5.21, "ωB97M-V": -5.04}, {"member": "fluorinated α-Al₂O₃(0001), with 15.3 bridging F per nm²", "note": "0.7 per nm²; no bond to the surface; counted from the monomer, though its vapour can be largely dimers; its class is unchecked against measurements", "r²SCAN+rVV10": -0.53, "rev-vdW-DF2": -0.42, "RPBE-D3": -0.47, "HSE06-D3": -0.62, "ωB97M-V": -0.57}, {"member": "hydroxylated α-Al₂O₃(0001), with 15.3 bridging OH per nm²", "note": "0.7 per nm²; Al bonded to the surface's O at 1.91 Å, hydrogen-bonded; counted from the monomer, though its vapour can be largely dimers; its class is unchecked against measurements", "r²SCAN+rVV10": -2.25, "rev-vdW-DF2": -2.01, "RPBE-D3": -1.98, "HSE06-D3": -2.35, "ωB97M-V": -2.21}], "agreement": {"margin": 0.05, "all methods": {"on_each_member's_sign": {"agree": 3, "disagree": 0}, "on_each_pair's_order": {"agree": 3, "disagree": 0}}, "rev-vdW-DF2 against r²SCAN+rVV10": {"on_each_member's_sign": {"agree": 3, "disagree": 0}, "on_each_pair's_order": {"agree": 3, "disagree": 0}, "mean_difference": 0.287, "mean_absolute_difference_as_percent_of_the_mean_size": 10.9, "mean_absolute_difference_in_changes_between_members_as_percent_of_their_mean_size": 8.8}, "RPBE-D3 against r²SCAN+rVV10": {"on_each_member's_sign": {"agree": 3, "disagree": 0}, "on_each_pair's_order": {"agree": 3, "disagree": 0}, "mean_difference": 0.323, "mean_absolute_difference_as_percent_of_the_mean_size": 12.3, "mean_absolute_difference_in_changes_between_members_as_percent_of_their_mean_size": 12.7}, "HSE06-D3 against r²SCAN+rVV10": {"on_each_member's_sign": {"agree": 3, "disagree": 0}, "on_each_pair's_order": {"agree": 3, "disagree": 0}, "mean_difference": -0.103, "mean_absolute_difference_as_percent_of_the_mean_size": 3.9, "mean_absolute_difference_in_changes_between_members_as_percent_of_their_mean_size": 0.7}, "ωB97M-V against r²SCAN+rVV10": {"on_each_member's_sign": {"agree": 3, "disagree": 0}, "on_each_pair's_order": {"agree": 3, "disagree": 0}, "mean_difference": 0.0167, "mean_absolute_difference_as_percent_of_the_mean_size": 1.7, "mean_absolute_difference_in_changes_between_members_as_percent_of_their_mean_size": 2.0}}}]}